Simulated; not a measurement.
{"material": "R-3m KNdS₂(0001) on P2₁/m V₂O₅(001)", "family": "junctions of semiconductors and insulators", "design": {"substrate": "V2O5", "film": "KNdS2", "fit": 1}, "method": "One abrupt interface between two stoichiometric slabs in vacuum, at 0 K, with the film strained to the substrate. Indices are on the axes of each space group's standard setting. Each crystal was relaxed beforehand in r²SCAN+rVV10 in VASP. The learned potential PET-MAD ranked its faces and endings, and with D3 chose the arrangement, and but for magnetic metals and some other magnets set the film's thinning and inner displacements and each slab's far face, which DFT holds as they are. r²SCAN+rVV10 in our DFT code (PAW, 480 eV, dipole correction) relaxed up to 6 Å on each side of the interface, and the same atoms of each slab alone, for up to three pairs of endings. The values are those of the pair with the highest work of separation less the cost of its two cuts, which is the potential's less what the bare slabs gain in DFT. Band edges are those of the unstrained bulk crystals in HSE06, plus any spin–orbit shift from r²SCAN in VASP, lined up by the atoms' potentials in each slab's middle, and followed to the interface along any field there.", "check_against_measurements": {"summary": "The valence offsets were compared with published measurements on 103 pairs, whatever face was measured, and the conduction offsets on 40, many of them derived from measured gaps. They were 0.91 and 0.93 eV off (root mean square). Half of the valence offsets were within 0.38 eV, but 19 missed by over 1 eV, and the worst by 3.9 eV. Sorted afterwards, those with a face that is said to be made neutral by a partly filled plane, or with a warning of a field, did no better than predicting no change, and those with a gap of over 6 eV were about 1.2 eV off. The work and the dipole are unchecked. About a fifth of the library was added after this comparison: most of its magnets, ordered alloys and semimetals, every crystal of over 24 atoms, and those with Pr, Nd or a noble gas.", "properties": {"valence offset": {"bar": "missed, with a mean error in a change of 0.92 eV, against a bar of 0.35 and 1.76 for predicting no change", "least_change_taken_as_resolved": "0.95 eV"}, "conduction offset": {"bar": "missed, with a mean error in a change of 0.70 eV, against a bar of 0.35 and 1.42 for predicting no change", "least_change_taken_as_resolved": "0.95 eV"}}}, "warnings": ["KNdS₂'s bare levels, and so the dipole, are those of its partly filled plane, and may be far from a real surface's.", "The 4f electrons of Nd are held in the core, as for a trivalent atom, by pslibrary's PAW files with an added f projector that was set by agreement with VASP.", "In real KNdS₂, 4f levels can lie inside this gap, which may then be narrower, and neither code has them.", "Nothing tests whether the two crystals would react, or whether this interface could be grown. Other faces, endings or oxygen contents can give very different values."], "caution": "Some of these results are doubtful; see the notes after them.", "substrate": {"formula": "V2O5", "space_group": "P2_1/m", "lattice_lengths_A": [6.248, 3.549, 6.996], "face": "(001)", "cells_in_the_ending": 1, "outer_planes_before_relaxing": "O, VO at 1.5 Å, O₂ at 2.2 Å, V at 2.8 Å", "hse06_gap_eV": 2.83, "r2scan_rvv10_gap_without_spin_orbit_coupling_eV": 1.75, "spin_orbit_coupling_included": false, "bare_ionisation_energy_eV": 9.77, "bare_electron_affinity_eV": 6.94}, "film": {"formula": "KNdS2", "space_group": "R-3m", "lattice_lengths_A": [4.172, 4.172, 21.868], "face": "(0001)", "cells_in_the_ending": 2, "outer_planes_before_relaxing": "K, S₂ at 2.1 Å", "note": "The lattice lengths are the unstrained crystal's, and the bare levels the strained film's.", "hse06_gap_eV": 3.07, "r2scan_rvv10_gap_without_spin_orbit_coupling_eV": 2.53, "spin_orbit_coupling_included": true, "bare_ionisation_energy_eV": 2.68, "bare_electron_affinity_eV": -0.39}, "fit": "6 cells of KNdS₂(0001) on 4 of V₂O₅(001), with [1-100] along [1-10], in 88.7 Å² and 240 atoms; the film is strained by −0.2% and −1.8% in the plane and +0.9% along its normal", "values": {"valence_offset_eV": 2.18, "conduction_offset_eV": 2.41, "work_of_separation_J_per_m2": 0.6, "shortest_distance_across_A": 2.59, "interface_dipole_eV": -4.92, "alignment": "staggered (type II), with the lower conduction edge in V₂O₅ and the higher valence edge in KNdS₂"}, "standard_errors": {"valence_offset_eV": 0.2, "conduction_offset_eV": 0.2, "interface_dipole_eV": 0.2}, "definitions": {"valence_offset_eV": "The film's valence edge less the substrate's.", "conduction_offset_eV": "The film's conduction edge less the substrate's.", "work_of_separation_J_per_m2": "The energy to part the interface into two relaxed slabs, with the film still strained.", "shortest_distance_across_A": "The shortest distance between an atom of the substrate and one of the film.", "interface_dipole_eV": "How far joining raises the film's levels against the substrate's, from where a common vacuum level puts them.", "standard_errors": "Rough allowances for tied endings, a field in a slab, charge in r²SCAN's bands or a semimetal's gap on the k-mesh. They aren't statistical, and leave out the method's own error."}, "search": ["the learned potential PET-MAD, with D3's dispersion, relaxed 32 placings, and has a work of separation of 0.94 J/m² for this one", "V₂O₅ ends, before relaxing and in one cell of its face, in O, VO at 1.5 Å, O₂ at 2.2 Å, V at 2.8 Å", "KNdS₂(0001) is made neutral by a partly filled outer plane, and ends, before relaxing and in 2 cells of its face, in K, S₂ at 2.1 Å", "the potential has no spin, and was given La in place of Nd"], "other_endings": [], "bonding": "shortest distance across 2.59 Å (K–O, the film's atom first); contacts within 1.17 times their covalent radii and 0.7 Å of both atoms' shortest: K–O 6.8 per nm² at 2.59–3.05 Å", "structure": {"cell_A": [[3.549, 6.248, 0.0], [-10.647, 6.248, 0.0], [0.0, 0.0, 57.6]], "symbols": "O O V O O V O O V O O V O O O O V O O V O O V O O V O O O O V O O V O O V O O V O O O O V O O V O O V O O V O O O O V O O V O O V O O V O O O O V O O V O O V O O V O O O O V O O V O O V O O V O O O O V O O V O O V O O V O O O O V O O V O O V O O V O O O O V O O V O O V O O V O O O O V O O V O O V O O V O O O O V O O V O O V O O V O O K S S Nd Nd S S K K S S Nd Nd S S K K S S Nd Nd S S K K S S Nd Nd S S K K S S Nd Nd S S K K S S Nd Nd S S K K S S Nd Nd S S K K S S Nd Nd S S K K S S Nd Nd S S K", "substrate_atoms": 168, "positions_from_the_learned_potential_A": [[-4.43, 8.13, 6.71], [-7.99, 5.88, 8.09], [-4.43, 7.73, 8.21], [-6.21, 7.76, 8.82], [-4.44, 9.63, 8.95], [-7.99, 4.91, 9.51], [-6.21, 11.46, 9.97], [-4.44, 7.07, 10.45], [-6.21, 7.38, 10.9], [-6.21, 8.91, 11.43], [-4.44, 10.78, 11.6], [-6.21, 10.82, 12.2], [-6.21, 6.4, 12.33], [-4.44, 8.2, 13.7], [-6.21, 10.4, 13.71], [-7.99, 5.95, 15.08], [-4.44, 7.8, 15.22], [-6.21, 7.81, 15.83], [-4.44, 9.67, 15.98], [-7.99, 4.97, 16.51], [-6.21, 11.54, 16.98], [-4.44, 7.1, 17.42], [-6.21, 7.41, 17.9], [-6.21, 8.96, 18.43], [-4.44, 10.83, 18.58], [-6.21, 10.83, 19.18], [-6.21, 6.44, 19.33], [-4.44, 8.24, 20.7], [-6.21, 10.43, 20.71], [-7.99, 6.02, 22.09], [-4.44, 7.87, 22.21], [-6.21, 7.88, 22.83], [-4.43, 9.75, 22.97], [-7.98, 5.04, 23.49], [-6.2, 11.6, 23.99], [-4.44, 7.22, 24.47], [-6.21, 7.53, 24.87], [-6.22, 9.04, 25.44], [-4.44, 10.92, 25.58], [-6.21, 11.02, 26.17], [-6.21, 6.55, 26.36], [-6.24, 10.52, 27.67], [-0.88, 8.13, 6.71], [-4.44, 5.88, 8.09], [-0.89, 7.73, 8.21], [-2.66, 7.76, 8.82], [-4.44, 3.38, 8.95], [-4.44, 4.91, 9.51], [-6.21, 5.21, 9.97], [-0.89, 7.07, 10.45], [-2.67, 7.38, 10.9], [-2.66, 8.91, 11.43], [-4.44, 4.53, 11.6], [-6.21, 4.57, 12.2], [-2.66, 6.4, 12.33], [-0.89, 8.2, 13.7], [-6.21, 4.15, 13.71], [-4.44, 5.95, 15.08], [-0.89, 7.8, 15.22], [-2.66, 7.81, 15.83], [-4.44, 3.43, 15.98], [-4.44, 4.97, 16.51], [-6.21, 5.29, 16.98], [-0.89, 7.1, 17.42], [-2.66, 7.41, 17.9], [-2.66, 8.96, 18.43], [-4.44, 4.58, 18.58], [-6.21, 4.58, 19.18], [-2.66, 6.44, 19.33], [-0.89, 8.24, 20.7], [-6.21, 4.18, 20.71], [-4.43, 6.02, 22.1], [-0.89, 7.87, 22.21], [-2.66, 7.88, 22.84], [-4.44, 3.5, 22.97], [-4.44, 5.03, 23.5], [-6.21, 5.35, 23.98], [-0.89, 7.21, 24.49], [-2.66, 7.55, 24.84], [-2.66, 9.06, 25.41], [-4.44, 4.69, 25.55], [-6.23, 4.74, 26.15], [-2.69, 6.55, 26.34], [-6.19, 4.28, 27.66], [-7.98, 8.13, 6.71], [2.66, 5.88, 8.09], [-7.98, 7.73, 8.21], [-9.76, 7.76, 8.82], [-7.99, 9.63, 8.95], [2.66, 4.91, 9.51], [0.88, 5.21, 9.97], [-7.99, 7.07, 10.45], [-9.76, 7.38, 10.9], [0.89, 2.66, 11.43], [-7.99, 10.78, 11.6], [0.88, 4.57, 12.2], [-9.76, 6.4, 12.33], [-7.99, 8.2, 13.7], [0.89, 4.15, 13.71], [2.66, 5.95, 15.08], [-7.99, 7.8, 15.22], [-9.76, 7.81, 15.83], [-7.99, 9.67, 15.98], [2.66, 4.97, 16.51], [0.89, 5.29, 16.98], [-7.99, 7.1, 17.42], [-9.76, 7.41, 17.9], [0.89, 2.71, 18.43], [-7.99, 10.83, 18.58], [0.89, 4.58, 19.18], [-9.76, 6.44, 19.33], [-7.99, 8.24, 20.7], [0.89, 4.18, 20.71], [2.66, 6.02, 22.11], [-7.98, 7.87, 22.21], [0.89, 1.64, 22.83], [-7.98, 9.75, 22.98], [2.67, 5.03, 23.51], [0.89, 5.34, 24.0], [-7.98, 7.21, 24.47], [-9.76, 7.54, 24.85], [0.9, 2.8, 25.42], [-7.97, 10.94, 25.57], [0.91, 4.77, 26.16], [-9.73, 6.57, 26.36], [0.96, 4.22, 27.66], [-0.88, 1.88, 6.71], [-0.89, 5.88, 8.09], [-0.89, 1.48, 8.21], [0.89, 7.76, 8.82], [-0.89, 3.38, 8.95], [-0.89, 4.91, 9.51], [-2.66, 5.21, 9.97], [-0.89, 0.82, 10.45], [0.88, 7.38, 10.9], [-2.66, 2.66, 11.43], [-0.89, 4.53, 11.6], [-2.66, 4.57, 12.2], [0.89, 6.4, 12.33], [-0.89, 1.95, 13.7], [-2.66, 4.15, 13.71], [-0.89, 5.95, 15.08], [-0.89, 1.55, 15.22], [0.89, 7.81, 15.83], [-0.89, 3.43, 15.98], [-0.89, 4.97, 16.51], [-2.66, 5.29, 16.98], [-0.89, 0.85, 17.42], [0.89, 7.41, 17.9], [-2.66, 2.71, 18.43], [-0.89, 4.58, 18.58], [-2.66, 4.58, 19.18], [0.89, 6.44, 19.33], [-0.89, 1.99, 20.7], [-2.66, 4.18, 20.71], [-0.88, 6.02, 22.11], [-0.89, 1.62, 22.21], [-2.66, 1.63, 22.84], [-0.88, 3.5, 22.98], [-0.88, 5.03, 23.51], [-2.66, 5.34, 23.99], [-0.88, 0.97, 24.48], [0.89, 7.54, 24.86], [-2.66, 2.8, 25.43], [-0.88, 4.68, 25.6], [-2.67, 4.77, 26.12], [0.9, 6.55, 26.36], [-2.73, 4.3, 27.64], [-0.87, 3.51, 50.89], [0.28, 5.55, 49.04], [0.29, 1.43, 49.1], [-2.1, 1.39, 47.51], [1.46, 3.5, 47.43], [-0.94, 3.46, 45.86], [2.64, 5.59, 45.86], [0.25, 1.4, 43.78], [0.25, 5.57, 43.78], [1.44, 3.48, 41.66], [-2.11, 1.4, 41.66], [2.62, 5.57, 40.1], [-0.93, 3.48, 40.1], [0.24, 1.4, 38.54], [0.24, 5.57, 38.54], [-2.11, 1.4, 36.42], [1.44, 3.48, 36.42], [-0.94, 3.49, 34.45], [2.6, 5.55, 34.44], [0.23, 5.55, 32.76], [0.24, 1.37, 32.82], [-2.15, 1.39, 31.35], [1.39, 3.44, 31.27], [-0.99, 3.21, 29.23], [-4.42, 5.6, 50.89], [-3.27, 7.63, 49.04], [-3.26, 3.51, 49.1], [-5.65, 3.47, 47.51], [-2.09, 5.58, 47.43], [-4.48, 5.54, 45.86], [-0.91, 7.67, 45.86], [-3.3, 3.48, 43.78], [-3.3, 7.65, 43.78], [-2.11, 5.57, 41.66], [-5.65, 3.48, 41.66], [-0.93, 7.65, 40.1], [-4.48, 5.57, 40.1], [-3.31, 3.48, 38.54], [-3.31, 7.65, 38.54], [-5.66, 3.48, 36.42], [-2.11, 5.57, 36.42], [-4.5, 5.6, 34.42], [-0.96, 7.63, 34.44], [-3.31, 7.67, 32.73], [-3.33, 3.47, 32.83], [-5.67, 3.51, 31.3], [-2.15, 5.52, 31.27], [-4.43, 5.73, 29.15], [-7.97, 7.68, 50.89], [-6.82, 9.72, 49.04], [-6.8, 5.59, 49.1], [-9.2, 5.55, 47.51], [-5.64, 7.66, 47.43], [-8.03, 7.63, 45.86], [-4.46, 9.76, 45.86], [-6.85, 5.57, 43.78], [-6.85, 9.73, 43.78], [-5.65, 7.65, 41.66], [-9.2, 5.57, 41.66], [-4.48, 9.73, 40.1], [-8.03, 7.65, 40.1], [-6.85, 5.57, 38.54], [-6.85, 9.73, 38.54], [-9.21, 5.57, 36.42], [-5.66, 7.65, 36.42], [-8.02, 7.66, 34.44], [-4.49, 9.73, 34.41], [-6.85, 9.75, 32.75], [-6.88, 5.57, 32.75], [-9.25, 5.6, 31.29], [-5.71, 7.66, 31.21], [-7.75, 8.44, 28.73]], "relaxed_positions_A": [[-4.43, 8.13, 6.71], [-7.99, 5.88, 8.09], [-4.43, 7.73, 8.21], [-6.21, 7.76, 8.82], [-4.44, 9.63, 8.95], [-7.99, 4.91, 9.51], [-6.21, 11.46, 9.97], [-4.44, 7.07, 10.45], [-6.21, 7.38, 10.9], [-6.21, 8.91, 11.43], [-4.44, 10.78, 11.6], [-6.21, 10.82, 12.2], [-6.21, 6.4, 12.33], [-4.44, 8.2, 13.7], [-6.21, 10.4, 13.71], [-7.99, 5.95, 15.08], [-4.44, 7.8, 15.22], [-6.21, 7.81, 15.83], [-4.44, 9.67, 15.98], [-7.99, 4.97, 16.51], [-6.21, 11.54, 16.98], [-4.44, 7.1, 17.42], [-6.21, 7.41, 17.9], [-6.21, 8.96, 18.43], [-4.44, 10.83, 18.58], [-6.21, 10.83, 19.18], [-6.21, 6.44, 19.33], [-4.44, 8.24, 20.7], [-6.21, 10.43, 20.71], [-7.99, 6.01, 22.09], [-4.44, 7.88, 22.21], [-6.21, 7.87, 22.82], [-4.44, 9.75, 22.97], [-7.99, 5.04, 23.5], [-6.21, 11.6, 23.99], [-4.44, 7.18, 24.45], [-6.21, 7.49, 24.88], [-6.22, 9.02, 25.45], [-4.45, 10.9, 25.6], [-6.22, 10.94, 26.19], [-6.22, 6.52, 26.35], [-6.27, 10.47, 27.69], [-0.88, 8.13, 6.71], [-4.44, 5.88, 8.09], [-0.89, 7.73, 8.21], [-2.66, 7.76, 8.82], [-4.44, 3.38, 8.95], [-4.44, 4.91, 9.51], [-6.21, 5.21, 9.97], [-0.89, 7.07, 10.45], [-2.67, 7.38, 10.9], [-2.66, 8.91, 11.43], [-4.44, 4.53, 11.6], [-6.21, 4.57, 12.2], [-2.66, 6.4, 12.33], [-0.89, 8.2, 13.7], [-6.21, 4.15, 13.71], [-4.44, 5.95, 15.08], [-0.89, 7.8, 15.22], [-2.66, 7.81, 15.83], [-4.44, 3.43, 15.98], [-4.44, 4.97, 16.51], [-6.21, 5.29, 16.98], [-0.89, 7.1, 17.42], [-2.66, 7.41, 17.9], [-2.66, 8.96, 18.43], [-4.44, 4.58, 18.58], [-6.21, 4.58, 19.18], [-2.66, 6.44, 19.33], [-0.89, 8.24, 20.7], [-6.21, 4.18, 20.71], [-4.44, 6.01, 22.1], [-0.89, 7.87, 22.21], [-2.66, 7.87, 22.82], [-4.44, 3.5, 22.97], [-4.45, 5.04, 23.5], [-6.22, 5.35, 23.99], [-0.89, 7.17, 24.46], [-2.67, 7.5, 24.88], [-2.67, 9.02, 25.45], [-4.45, 4.66, 25.57], [-6.23, 4.66, 26.17], [-2.69, 6.51, 26.33], [-6.2, 4.28, 27.7], [-7.98, 8.13, 6.71], [2.66, 5.88, 8.09], [-7.98, 7.73, 8.21], [-9.76, 7.76, 8.82], [-7.99, 9.63, 8.95], [2.66, 4.91, 9.51], [0.88, 5.21, 9.97], [-7.99, 7.07, 10.45], [-9.76, 7.38, 10.9], [0.89, 2.66, 11.43], [-7.99, 10.78, 11.6], [0.88, 4.57, 12.2], [-9.76, 6.4, 12.33], [-7.99, 8.2, 13.7], [0.89, 4.15, 13.71], [2.66, 5.95, 15.08], [-7.99, 7.8, 15.22], [-9.76, 7.81, 15.83], [-7.99, 9.67, 15.98], [2.66, 4.97, 16.51], [0.89, 5.29, 16.98], [-7.99, 7.1, 17.42], [-9.76, 7.41, 17.9], [0.89, 2.71, 18.43], [-7.99, 10.83, 18.58], [0.89, 4.58, 19.18], [-9.76, 6.44, 19.33], [-7.99, 8.24, 20.7], [0.89, 4.18, 20.71], [2.66, 6.01, 22.1], [-7.99, 7.87, 22.21], [0.89, 1.62, 22.82], [-7.98, 9.74, 22.97], [2.66, 5.03, 23.5], [0.89, 5.34, 24.0], [-7.99, 7.17, 24.45], [-9.76, 7.49, 24.87], [0.9, 2.77, 25.43], [-7.98, 10.91, 25.58], [0.9, 4.69, 26.17], [-9.75, 6.53, 26.35], [0.96, 4.19, 27.68], [-0.88, 1.88, 6.71], [-0.89, 5.88, 8.09], [-0.89, 1.48, 8.21], [0.89, 7.76, 8.82], [-0.89, 3.38, 8.95], [-0.89, 4.91, 9.51], [-2.66, 5.21, 9.97], [-0.89, 0.82, 10.45], [0.88, 7.38, 10.9], [-2.66, 2.66, 11.43], [-0.89, 4.53, 11.6], [-2.66, 4.57, 12.2], [0.89, 6.4, 12.33], [-0.89, 1.95, 13.7], [-2.66, 4.15, 13.71], [-0.89, 5.95, 15.08], [-0.89, 1.55, 15.22], [0.89, 7.81, 15.83], [-0.89, 3.43, 15.98], [-0.89, 4.97, 16.51], [-2.66, 5.29, 16.98], [-0.89, 0.85, 17.42], [0.89, 7.41, 17.9], [-2.66, 2.71, 18.43], [-0.89, 4.58, 18.58], [-2.66, 4.58, 19.18], [0.89, 6.44, 19.33], [-0.89, 1.99, 20.7], [-2.66, 4.18, 20.71], [-0.89, 6.01, 22.1], [-0.89, 1.62, 22.21], [-2.67, 1.62, 22.82], [-0.89, 3.5, 22.97], [-0.89, 5.03, 23.51], [-2.66, 5.34, 24.0], [-0.89, 0.92, 24.45], [0.88, 7.49, 24.88], [-2.66, 2.77, 25.44], [-0.89, 4.66, 25.61], [-2.67, 4.68, 26.14], [0.89, 6.51, 26.33], [-2.74, 4.26, 27.67], [-0.85, 3.52, 50.94], [0.3, 5.56, 49.1], [0.31, 1.44, 49.15], [-2.08, 1.4, 47.56], [1.48, 3.51, 47.48], [-0.91, 3.47, 45.91], [2.66, 5.6, 45.91], [0.27, 1.41, 43.83], [0.27, 5.58, 43.83], [1.46, 3.49, 41.71], [-2.08, 1.41, 41.71], [2.64, 5.58, 40.15], [-0.91, 3.49, 40.15], [0.26, 1.41, 38.59], [0.26, 5.57, 38.59], [-2.09, 1.41, 36.47], [1.46, 3.49, 36.47], [-0.92, 3.5, 34.41], [2.62, 5.55, 34.38], [0.25, 5.56, 32.77], [0.26, 1.39, 32.83], [-2.13, 1.4, 31.37], [1.41, 3.45, 31.29], [-0.97, 3.25, 29.28], [-4.4, 5.6, 50.94], [-3.25, 7.64, 49.1], [-3.23, 3.52, 49.15], [-5.63, 3.48, 47.56], [-2.07, 5.59, 47.48], [-4.46, 5.55, 45.91], [-0.89, 7.68, 45.91], [-3.28, 3.49, 43.83], [-3.28, 7.66, 43.83], [-2.08, 5.58, 41.71], [-5.63, 3.49, 41.71], [-0.91, 7.66, 40.15], [-4.46, 5.58, 40.15], [-3.28, 3.49, 38.59], [-3.28, 7.66, 38.59], [-5.64, 3.49, 36.47], [-2.09, 5.58, 36.47], [-4.48, 5.61, 34.36], [-0.95, 7.64, 34.37], [-3.29, 7.68, 32.72], [-3.31, 3.49, 32.83], [-5.64, 3.53, 31.3], [-2.13, 5.52, 31.28], [-4.44, 5.72, 29.16], [-7.95, 7.69, 50.94], [-6.8, 9.73, 49.1], [-6.78, 5.6, 49.15], [-9.18, 5.56, 47.56], [-5.61, 7.67, 47.48], [-8.01, 7.64, 45.91], [-4.44, 9.76, 45.91], [-6.82, 5.58, 43.83], [-6.82, 9.74, 43.83], [-5.63, 7.66, 41.71], [-9.18, 5.58, 41.71], [-4.46, 9.74, 40.15], [-8.01, 7.66, 40.15], [-6.83, 5.57, 38.59], [-6.83, 9.74, 38.59], [-9.19, 5.58, 36.47], [-5.64, 7.66, 36.47], [-8.0, 7.67, 34.38], [-4.47, 9.74, 34.34], [-6.83, 9.76, 32.74], [-6.86, 5.58, 32.75], [-9.23, 5.62, 31.28], [-5.7, 7.67, 31.23], [-7.74, 8.38, 28.79]], "largest_force_eV_per_A": 0.017}, "notes_on_the_results": {"warnings": ["In r²SCAN's narrower gaps the two crystals' bands overlap, so charge that passes between them may make the offsets too small."]}, "run_times": ["structure search with the learned potential PET-MAD and D3 (240 atoms): 621 s on 16 vCPUs (AMD EPYC).", "r²SCAN+rVV10 potentials and edges of a bulk crystal in our DFT code, 2 runs (4 to 14 atoms): 6 to 8 s each on 16 vCPUs (AMD EPYC, Intel Xeon).", "HSE06 band edges of a bulk crystal in our DFT code (14 atoms): 11 s on 16 vCPUs (AMD EPYC).", "HSE06 band edges of a bulk crystal in our DFT code (4 atoms): 13 s on 16 vCPUs (AMD EPYC).", "r²SCAN+rVV10 relaxation of a slab in our DFT code, 3 runs (72 to 240 atoms): 64 to 565 s each on 16 vCPUs (AMD EPYC, Intel Xeon).", "r²SCAN+rVV10 single point of a slab in our DFT code, 3 runs (72 to 240 atoms): 48 to 383 s each on 16 vCPUs (AMD EPYC, Intel Xeon)."]}